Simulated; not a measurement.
{"material": "Pnma TaVO₅(010) on Fm-3m SrF₂(111)", "family": "junctions of semiconductors and insulators", "design": {"substrate": "SrF2", "film": "TaVO5", "fit": 1}, "method": "One abrupt interface between two stoichiometric slabs in vacuum, at 0 K, with the film strained to the substrate. Indices are on the axes of each space group's standard setting. Each crystal was relaxed beforehand in r²SCAN+rVV10 in VASP. The learned potential PET-MAD ranked its faces and endings, and with D3 chose the arrangement, and but for magnetic metals and some other magnets set the film's thinning and inner displacements and each slab's far face, which DFT holds as they are. r²SCAN+rVV10 in our DFT code (PAW, 480 eV, dipole correction) relaxed up to 6 Å on each side of the interface, and the same atoms of each slab alone, for up to three pairs of endings. The values are those of the pair with the highest work of separation less the cost of its two cuts, which is the potential's less what the bare slabs gain in DFT. Band edges are those of the unstrained bulk crystals in HSE06, plus any spin–orbit shift from r²SCAN in VASP, lined up by the atoms' potentials in each slab's middle, and followed to the interface along any field there.", "check_against_measurements": {"summary": "The valence offsets were compared with published measurements on 103 pairs, whatever face was measured, and the conduction offsets on 40, many of them derived from measured gaps. They were 0.91 and 0.93 eV off (root mean square). Half of the valence offsets were within 0.38 eV, but 19 missed by over 1 eV, and the worst by 3.9 eV. Sorted afterwards, those with a face that is said to be made neutral by a partly filled plane, or with a warning of a field, did no better than predicting no change, and those with a gap of over 6 eV were about 1.2 eV off. The work and the dipole are unchecked. About a fifth of the library was added after this comparison: most of its magnets, ordered alloys and semimetals, every crystal of over 24 atoms, and those with Pr, Nd or a noble gas.", "properties": {"valence offset": {"bar": "missed, with a mean error in a change of 0.92 eV, against a bar of 0.35 and 1.76 for predicting no change", "least_change_taken_as_resolved": "0.95 eV"}, "conduction offset": {"bar": "missed, with a mean error in a change of 0.70 eV, against a bar of 0.35 and 1.42 for predicting no change", "least_change_taken_as_resolved": "0.95 eV"}}}, "known_limit": "Our DFT code often warns that a k-mesh, which is shifted off Γ, lacks the crystal's symmetry. For 107 bulk crystals with that warning, the HSE06 gaps were within 0.1 eV of VASP's. Its effect on the slabs is untested.", "warnings": ["Only those faces of TaVO₅ that have small cells were tried, so it may have one of lower energy.", "Nothing tests how far the two crystals would react in time, or whether this interface could be grown. Other faces, endings or oxygen contents can give very different values."], "caution": "Some of these results are doubtful; see the notes after them.", "substrate": {"formula": "SrF2", "space_group": "Fm-3m", "lattice_lengths_A": [5.774, 5.774, 5.774], "face": "(111)", "cells_in_the_ending": 1, "outer_planes_before_relaxing": "F, Sr at 0.8 Å, F at 1.7 Å", "on_the_relaxed_bare_face": "each element's outermost atom lies at a depth of 0.0 Å for F and 0.8 Å for Sr", "hse06_gap_eV": 9.07, "r2scan_rvv10_gap_without_spin_orbit_coupling_eV": 7.5, "spin_orbit_coupling_included": true, "bare_ionisation_energy_eV": 9.41, "bare_electron_affinity_eV": 0.34}, "film": {"formula": "TaVO5", "space_group": "Pnma", "lattice_lengths_A": [11.886, 5.54, 6.951], "face": "(010)", "cells_in_the_ending": 1, "outer_planes_before_relaxing": "O₃, Ta₂V₂O₄ at 1.4 Å, O₆ at 2.8 Å (the cut goes through a plane of O₆, and leaves it partly filled, with O₃)", "on_the_relaxed_bare_face": "each element's outermost atom lies at a depth of 0.0 Å for O, 1.4 Å for V and 1.7 Å for Ta", "note": "The lattice lengths are the unstrained crystal's, and the bare levels the strained film's.", "hse06_gap_eV": 3.5, "r2scan_rvv10_gap_without_spin_orbit_coupling_eV": 2.52, "spin_orbit_coupling_included": true, "bare_ionisation_energy_eV": 9.52, "bare_electron_affinity_eV": 6.02}, "fit": "1 cell of TaVO₅(010) on 6 of SrF₂(111), with [001] along [1-21], in 86.6 Å² and 206 atoms; the film is strained by +3.0% and +1.7% in the plane and −1.9% along its normal", "values": {"valence_offset_eV": 1.69, "conduction_offset_eV": -3.88, "work_of_separation_J_per_m2": 0.97, "shortest_distance_across_A": 1.97, "interface_dipole_eV": 1.8, "alignment": "straddling (type I), with the lower conduction edge in TaVO₅ and the higher valence edge in TaVO₅"}, "standard_errors": {}, "definitions": {"valence_offset_eV": "The film's valence edge less the substrate's.", "conduction_offset_eV": "The film's conduction edge less the substrate's.", "work_of_separation_J_per_m2": "The energy to part the interface into two relaxed slabs, with the film still strained.", "shortest_distance_across_A": "The shortest distance between an atom of the substrate and one of the film.", "interface_dipole_eV": "How far joining raises the film's levels against the substrate's, from where a common vacuum level puts them."}, "search": ["the learned potential PET-MAD, with D3's dispersion, relaxed 32 placings, and has a work of separation of 0.92 J/m² for this one", "SrF₂ ends, before relaxing and in one cell of its face, in F, Sr at 0.8 Å, F at 1.7 Å", "TaVO₅ ends, before relaxing and in one cell of its face, in O₃, Ta₂V₂O₄ at 1.4 Å, O₆ at 2.8 Å (the cut goes through a plane of O₆, and leaves it partly filled, with O₃)"], "other_endings": [], "bonding": "shortest distance across 1.97 Å (Ta–F, the film's atom first); contacts within 1.17 times their covalent radii and 0.7 Å of both atoms' shortest: Ta–F 3.5 per nm² at 1.97–2.09 Å, O–Sr 10.4 per nm² at 2.54–3.00 Å, V–Sr 1.2 per nm² at 3.61 Å", "structure": {"cell_A": [[0.0, 7.072, 0.0], [-12.248, 0.0, 0.0], [0.0, 0.0, 51.84]], "symbols": "F Sr F F Sr F F Sr F F Sr F F Sr F F Sr F F Sr F F Sr F F Sr F F Sr F F Sr F F Sr F F Sr F F Sr F F Sr F F Sr F F Sr F F Sr F F Sr F F Sr F F Sr F F Sr F F Sr F F Sr F F Sr F F Sr F F Sr F F Sr F F Sr F F Sr F F Sr F F Sr F F Sr F F Sr F F Sr F F Sr F O O O Ta Ta V V O O O O O O O O O O Ta Ta V V O O O O O O O O O O Ta Ta V V O O O O O O O O O O Ta Ta V V O O O O O O O O O O Ta Ta V V O O O O O O O O O O Ta Ta V V O O O O O O O O O O Ta Ta V V O O O O O O O", "substrate_atoms": 108, "positions_from_the_learned_potential_A": [[-8.16, 0.0, 6.82], [-6.12, 1.18, 7.63], [-8.16, 2.36, 8.47], [-6.12, 1.18, 10.11], [-8.17, 2.36, 10.95], [-8.17, 7.07, 11.78], [-8.17, 2.36, 13.45], [-8.17, 7.07, 14.28], [-6.12, 1.18, 15.12], [-8.17, 7.07, 16.78], [-6.12, 1.18, 17.62], [-8.17, 2.36, 18.45], [-6.12, 1.18, 20.12], [-8.17, 2.34, 20.95], [-8.12, 7.06, 21.75], [-8.32, 2.33, 23.39], [-8.13, 0.01, 24.26], [-6.24, 1.35, 24.85], [-10.2, 3.54, 6.82], [-8.16, 4.71, 7.63], [-10.2, 5.89, 8.47], [-8.16, 4.72, 10.11], [-10.21, 5.89, 10.95], [-10.21, 3.54, 11.78], [-10.21, 5.89, 13.45], [-10.21, 3.54, 14.28], [-8.17, 4.71, 15.12], [-10.21, 3.54, 16.78], [-8.17, 4.71, 17.62], [-10.21, 5.89, 18.45], [-8.17, 4.71, 20.12], [-10.23, 5.89, 20.96], [-10.18, 3.51, 21.73], [-10.11, 6.01, 23.36], [-10.23, 3.63, 24.2], [-8.22, 4.81, 24.79], [-4.08, 0.0, 6.82], [-2.04, 1.18, 7.63], [-4.08, 2.36, 8.47], [-2.04, 1.18, 10.11], [-4.08, 2.36, 10.95], [-4.08, 7.07, 11.78], [-4.08, 2.36, 13.45], [-4.08, 7.07, 14.28], [-2.04, 1.18, 15.12], [-4.08, 7.07, 16.78], [-2.04, 1.18, 17.62], [-4.08, 2.36, 18.45], [-2.04, 1.18, 20.12], [-4.1, 2.35, 20.96], [-4.02, 0.02, 21.84], [-4.02, 2.47, 23.44], [-4.26, 0.2, 24.3], [-2.64, 1.43, 25.77], [-6.12, 3.54, 6.82], [-4.08, 4.71, 7.63], [-6.12, 5.89, 8.47], [-4.08, 4.72, 10.11], [-6.13, 5.89, 10.95], [-6.12, 3.54, 11.78], [-6.12, 5.89, 13.45], [-6.12, 3.54, 14.28], [-4.08, 4.71, 15.12], [-6.12, 3.54, 16.78], [-4.08, 4.71, 17.62], [-6.12, 5.89, 18.45], [-4.08, 4.71, 20.12], [-6.12, 5.88, 20.94], [-6.14, 3.52, 21.84], [-6.0, 5.89, 23.36], [-6.25, 3.64, 24.35], [-4.07, 3.58, 25.86], [-12.24, 0.0, 6.82], [-10.2, 1.18, 7.63], [-12.24, 2.36, 8.47], [-10.21, 1.18, 10.11], [-0.0, 2.36, 10.95], [0.0, 0.0, 11.78], [-12.25, 2.36, 13.45], [0.0, 0.0, 14.28], [-10.21, 1.18, 15.12], [0.0, 0.0, 16.78], [-10.21, 1.18, 17.62], [-12.25, 2.36, 18.45], [-10.21, 1.18, 20.12], [-0.01, 2.41, 21.04], [-0.06, 0.07, 21.83], [-0.04, 2.04, 23.82], [-12.17, 6.74, 24.3], [-8.88, 2.71, 26.16], [-2.04, 3.54, 6.82], [-12.25, 4.71, 7.63], [-2.04, 5.89, 8.47], [-12.25, 4.72, 10.11], [-2.04, 5.89, 10.95], [-2.04, 3.54, 11.78], [-2.04, 5.89, 13.45], [-2.04, 3.54, 14.28], [-0.0, 4.71, 15.12], [-2.04, 3.54, 16.78], [0.0, 4.71, 17.62], [-2.04, 5.89, 18.45], [0.0, 4.71, 20.12], [-2.0, 5.87, 21.02], [-2.12, 3.5, 21.79], [-2.28, 5.93, 23.96], [-1.92, 3.52, 24.27], [-0.09, 4.61, 23.1], [-11.67, 4.3, 44.79], [-6.15, 6.26, 44.83], [-9.51, 1.21, 45.02], [-3.34, 2.35, 43.2], [-9.46, 1.3, 43.31], [-12.23, 3.63, 43.49], [-5.97, 0.11, 43.57], [-1.79, 3.11, 43.9], [-7.52, 0.71, 43.09], [-11.22, 2.29, 43.1], [-4.7, 1.42, 44.07], [-2.63, 0.99, 42.19], [-8.75, 2.93, 42.31], [-4.17, 3.61, 42.19], [-10.3, 6.9, 42.38], [-5.31, 6.16, 42.27], [-12.01, 4.79, 42.16], [-4.99, 4.87, 40.85], [-11.07, 5.99, 40.92], [-8.41, 3.59, 40.81], [-2.22, 0.14, 40.69], [-6.69, 4.0, 40.85], [-0.54, 7.03, 40.7], [-9.4, 4.96, 40.67], [-3.1, 5.79, 40.67], [-11.9, 4.74, 39.54], [-5.7, 6.13, 39.53], [-10.36, 0.11, 39.5], [-4.23, 3.66, 39.52], [-8.83, 2.55, 39.53], [-2.76, 1.2, 39.51], [-3.47, 2.55, 38.16], [-9.59, 1.23, 38.16], [-12.24, 3.82, 38.17], [-6.11, 7.05, 38.16], [-1.7, 3.4, 38.16], [-7.83, 0.37, 38.16], [-11.21, 2.44, 38.16], [-5.18, 1.4, 38.16], [-2.76, 1.2, 36.81], [-8.81, 2.58, 36.82], [-4.23, 3.66, 36.8], [-10.34, 0.14, 36.79], [-5.69, 6.12, 36.8], [-11.87, 4.77, 36.81], [-4.99, 4.77, 35.44], [-11.12, 6.09, 35.44], [-8.47, 3.5, 35.45], [-2.35, 0.28, 35.44], [-6.76, 3.92, 35.44], [-0.63, 6.95, 35.45], [-9.5, 4.88, 35.44], [-3.29, 5.93, 35.44], [-11.9, 4.74, 34.1], [-5.7, 6.13, 34.1], [-10.36, 0.11, 34.07], [-4.23, 3.66, 34.09], [-8.83, 2.55, 34.1], [-2.76, 1.2, 34.08], [-3.47, 2.55, 32.73], [-9.59, 1.23, 32.73], [-12.24, 3.82, 32.73], [-6.11, 7.05, 32.73], [-1.7, 3.4, 32.72], [-7.83, 0.37, 32.73], [-11.21, 2.44, 32.73], [-5.18, 1.4, 32.73], [-2.78, 1.19, 31.36], [-8.81, 2.61, 31.43], [-4.2, 3.64, 31.33], [-10.31, 0.17, 31.31], [-5.68, 6.09, 31.39], [-11.85, 4.77, 31.39], [-5.03, 4.79, 30.03], [-11.07, 6.07, 29.99], [-8.46, 3.49, 30.04], [-2.31, 0.24, 30.04], [-6.74, 3.92, 30.02], [-0.64, 6.95, 30.12], [-9.49, 4.88, 29.98], [-3.31, 5.94, 29.96], [-11.95, 4.86, 28.62], [-5.78, 6.13, 28.7], [-10.41, 0.07, 28.57], [-4.25, 3.67, 28.59], [-8.81, 2.5, 28.77], [-2.61, 1.24, 28.64], [-3.45, 2.47, 27.43], [-9.63, 1.23, 27.25], [-0.02, 3.84, 27.3], [-6.12, 6.99, 27.28], [-1.73, 3.41, 27.2], [-7.83, 0.38, 27.18], [-11.26, 2.46, 27.38], [-4.95, 1.27, 27.22], [-10.23, 0.48, 25.71], [-5.75, 5.98, 26.06], [-11.98, 4.63, 25.85]], "relaxed_positions_A": [[-8.16, 0.0, 6.82], [-6.12, 1.18, 7.63], [-8.16, 2.36, 8.47], [-6.12, 1.18, 10.11], [-8.17, 2.36, 10.95], [-8.17, 7.07, 11.78], [-8.17, 2.36, 13.45], [-8.17, 7.07, 14.28], [-6.12, 1.18, 15.12], [-8.17, 7.07, 16.78], [-6.12, 1.18, 17.62], [-8.17, 2.36, 18.45], [-6.12, 1.18, 20.12], [-8.17, 2.34, 20.93], [-8.12, 7.06, 21.74], [-8.32, 2.33, 23.38], [-8.12, 0.01, 24.23], [-6.24, 1.34, 24.87], [-10.2, 3.54, 6.82], [-8.16, 4.71, 7.63], [-10.2, 5.89, 8.47], [-8.16, 4.72, 10.11], [-10.21, 5.89, 10.95], [-10.21, 3.54, 11.78], [-10.21, 5.89, 13.45], [-10.21, 3.54, 14.28], [-8.17, 4.71, 15.12], [-10.21, 3.54, 16.78], [-8.17, 4.71, 17.62], [-10.21, 5.89, 18.45], [-8.17, 4.71, 20.12], [-10.23, 5.89, 20.94], [-10.18, 3.51, 21.72], [-10.12, 6.01, 23.35], [-10.23, 3.64, 24.17], [-8.22, 4.81, 24.79], [-4.08, 0.0, 6.82], [-2.04, 1.18, 7.63], [-4.08, 2.36, 8.47], [-2.04, 1.18, 10.11], [-4.08, 2.36, 10.95], [-4.08, 7.07, 11.78], [-4.08, 2.36, 13.45], [-4.08, 7.07, 14.28], [-2.04, 1.18, 15.12], [-4.08, 7.07, 16.78], [-2.04, 1.18, 17.62], [-4.08, 2.36, 18.45], [-2.04, 1.18, 20.12], [-4.1, 2.36, 20.94], [-4.02, 0.02, 21.83], [-4.02, 2.47, 23.43], [-4.26, 0.2, 24.27], [-2.65, 1.42, 25.78], [-6.12, 3.54, 6.82], [-4.08, 4.71, 7.63], [-6.12, 5.89, 8.47], [-4.08, 4.72, 10.11], [-6.13, 5.89, 10.95], [-6.12, 3.54, 11.78], [-6.12, 5.89, 13.45], [-6.12, 3.54, 14.28], [-4.08, 4.71, 15.12], [-6.12, 3.54, 16.78], [-4.08, 4.71, 17.62], [-6.12, 5.89, 18.45], [-4.08, 4.71, 20.12], [-6.12, 5.88, 20.92], [-6.15, 3.52, 21.83], [-6.01, 5.89, 23.35], [-6.26, 3.63, 24.33], [-4.06, 3.58, 25.87], [-12.24, 0.0, 6.82], [-10.2, 1.18, 7.63], [-12.24, 2.36, 8.47], [-10.21, 1.18, 10.11], [-0.0, 2.36, 10.95], [0.0, 0.0, 11.78], [-12.25, 2.36, 13.45], [0.0, 0.0, 14.28], [-10.21, 1.18, 15.12], [0.0, 0.0, 16.78], [-10.21, 1.18, 17.62], [-12.25, 2.36, 18.45], [-10.21, 1.18, 20.12], [-0.01, 2.41, 21.01], [-0.06, 0.07, 21.83], [-0.03, 2.05, 23.83], [-12.18, 6.75, 24.28], [-8.86, 2.68, 26.12], [-2.04, 3.54, 6.82], [-12.25, 4.71, 7.63], [-2.04, 5.89, 8.47], [-12.25, 4.72, 10.11], [-2.04, 5.89, 10.95], [-2.04, 3.54, 11.78], [-2.04, 5.89, 13.45], [-2.04, 3.54, 14.28], [0.0, 4.71, 15.12], [-2.04, 3.54, 16.78], [0.0, 4.71, 17.62], [-2.04, 5.89, 18.45], [0.0, 4.71, 20.12], [-2.0, 5.87, 20.99], [-2.11, 3.51, 21.78], [-2.29, 5.93, 23.98], [-1.92, 3.53, 24.24], [-0.09, 4.62, 23.1], [-11.67, 4.3, 44.77], [-6.15, 6.26, 44.81], [-9.51, 1.21, 45.0], [-3.34, 2.35, 43.18], [-9.46, 1.3, 43.29], [-12.23, 3.63, 43.47], [-5.97, 0.11, 43.55], [-1.79, 3.11, 43.87], [-7.52, 0.71, 43.07], [-11.22, 2.29, 43.08], [-4.7, 1.42, 44.05], [-2.63, 0.99, 42.17], [-8.76, 2.93, 42.29], [-4.17, 3.61, 42.17], [-10.3, 6.9, 42.36], [-5.31, 6.16, 42.24], [-12.01, 4.79, 42.14], [-4.99, 4.87, 40.83], [-11.07, 6.0, 40.9], [-8.41, 3.59, 40.79], [-2.23, 0.14, 40.67], [-6.69, 4.0, 40.82], [-0.55, 7.04, 40.67], [-9.4, 4.96, 40.64], [-3.1, 5.79, 40.65], [-11.9, 4.75, 39.51], [-5.7, 6.13, 39.51], [-10.36, 0.11, 39.48], [-4.23, 3.66, 39.5], [-8.83, 2.55, 39.51], [-2.76, 1.2, 39.49], [-3.47, 2.55, 38.14], [-9.59, 1.24, 38.14], [-12.24, 3.82, 38.14], [-6.11, 7.05, 38.14], [-1.7, 3.4, 38.13], [-7.83, 0.38, 38.14], [-11.21, 2.44, 38.14], [-5.18, 1.4, 38.14], [-2.76, 1.2, 36.79], [-8.81, 2.58, 36.8], [-4.23, 3.66, 36.78], [-10.34, 0.14, 36.77], [-5.69, 6.12, 36.78], [-11.88, 4.77, 36.79], [-4.99, 4.77, 35.42], [-11.12, 6.09, 35.42], [-8.47, 3.5, 35.43], [-2.35, 0.28, 35.42], [-6.76, 3.92, 35.42], [-0.63, 6.95, 35.43], [-9.5, 4.88, 35.42], [-3.29, 5.93, 35.42], [-11.9, 4.75, 34.08], [-5.7, 6.13, 34.07], [-10.36, 0.11, 34.05], [-4.23, 3.66, 34.06], [-8.83, 2.55, 34.08], [-2.76, 1.2, 34.06], [-3.47, 2.55, 32.71], [-9.59, 1.24, 32.71], [-12.24, 3.82, 32.71], [-6.11, 7.05, 32.71], [-1.7, 3.4, 32.7], [-7.83, 0.38, 32.71], [-11.21, 2.44, 32.71], [-5.18, 1.4, 32.71], [-2.76, 1.18, 31.36], [-8.8, 2.6, 31.41], [-4.2, 3.64, 31.31], [-10.32, 0.17, 31.31], [-5.68, 6.1, 31.37], [-11.85, 4.76, 31.37], [-5.01, 4.79, 30.0], [-11.06, 6.07, 29.97], [-8.45, 3.5, 30.03], [-2.3, 0.24, 30.03], [-6.72, 3.92, 30.02], [-0.63, 6.94, 30.1], [-9.47, 4.9, 29.98], [-3.29, 5.93, 29.96], [-11.93, 4.85, 28.62], [-5.76, 6.12, 28.69], [-10.41, 0.08, 28.57], [-4.25, 3.67, 28.58], [-8.79, 2.53, 28.74], [-2.6, 1.23, 28.63], [-3.44, 2.47, 27.41], [-9.62, 1.22, 27.22], [-0.01, 3.83, 27.29], [-6.11, 7.0, 27.27], [-1.72, 3.4, 27.21], [-7.82, 0.37, 27.18], [-11.25, 2.45, 27.36], [-4.96, 1.28, 27.24], [-10.23, 0.45, 25.71], [-5.74, 5.99, 26.05], [-11.98, 4.62, 25.85]], "largest_force_eV_per_A": 0.074}, "notes_on_the_results": {"warnings": ["TaVO₅'s bare levels, and so the dipole, are those of its partly filled plane, and may be far from a real surface's. So may the line-up, where the crystals hardly bond.", "The joined cell has rearranged, moving an atom of F in SrF₂ by 2.3 Å, and another search could end elsewhere.", "The crystals have begun to react or mix, and the values include that. These atoms have lost at least half of their shortest bonds to their own crystal, and are bonded to the other: 1 F of SrF₂ (from Sr to Ta).", "Alone, the slab of TaVO₅ has rearranged, moving an atom of O by 1.4 Å. Its bare levels are that slab's, and the work is measured against it."]}, "run_times": ["structure search with the learned potential PET-MAD and D3 (206 atoms): 645 s on 16 vCPUs (AMD EPYC).", "r²SCAN+rVV10 potentials and edges of a bulk crystal in our DFT code, 2 runs (3 to 28 atoms): 8 to 12 s each on 16 vCPUs (Intel Xeon).", "HSE06 band edges of a bulk crystal in our DFT code (3 atoms): 9 s on 16 vCPUs (Intel Xeon).", "HSE06 band edges of a bulk crystal in our DFT code (28 atoms): 8 s on 60 vCPUs (AMD EPYC).", "r²SCAN+rVV10 relaxation of a slab in our DFT code, 3 runs (98 to 206 atoms): 53 to 970 s each on 16 vCPUs (Intel Xeon).", "r²SCAN+rVV10 single point of a slab in our DFT code, 3 runs (98 to 206 atoms): 63 to 347 s each on 16 vCPUs (Intel Xeon)."]}